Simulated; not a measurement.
{"series": "The size of W on a site of Si in crystals with a gap, at the charge 0", "what_changes": "the host", "about": "These values are gathered from the members' own records, and the series may have further members that aren't given here. A pair of members is compared in the methods that have both. The methods disagree on it if two put it in opposite orders, each by more than any stated margin, and it's otherwise too close to tell if one is within that margin. Signs are counted likewise. A percentage is null where the mean size is within the margin. Agreement between methods doesn't show that they're right.", "quantities": [{"quantity": "the relaxation volume, in Å³", "methods_and_checks": ["Plane-wave PAW DFT, from supercells' stresses, with each method on its own lattice. Against measurements, and as a share of their mean size, HSE06 missed the volumes of 12 dopants in Si, Ge, GaAs and diamond by 20% on average, the pressure shifts of 16 levels in Si, Ge, GaAs and InP by 19%, and the traceless dipoles of 6 defects in Si and diamond by 26%, with every clear sign right. Most of those levels' shifts are largely the band's own. No other host was checked, and so no oxide or nitride."], "members": [{"member": "3C-SiC", "HSE06": 8.0, "DD-r²SCAN": 8.1, "r²SCAN": 8.0}, {"member": "4H-SiC", "HSE06": 7.8, "DD-r²SCAN": 7.9, "r²SCAN": 7.9}, {"member": "SiGe ordered as zinc blende", "HSE06": 7.4, "DD-r²SCAN": 7.4, "r²SCAN": 7.2}, {"member": "silicon", "HSE06": 6.5, "DD-r²SCAN": 6.4, "r²SCAN": 6.2}], "agreement": {"margin": 0.7, "all methods": {"on_each_member's_sign": {"agree": 4, "disagree": 0}, "on_each_pair's_order": {"agree": 3, "disagree": 0, "too_close_to_tell": 3}}, "DD-r²SCAN against HSE06": {"on_each_member's_sign": {"agree": 4, "disagree": 0}, "on_each_pair's_order": {"agree": 3, "disagree": 0, "too_close_to_tell": 3}, "mean_difference": 0.025, "mean_absolute_difference_as_percent_of_the_mean_size": 1.0, "mean_absolute_difference_in_changes_between_members_as_percent_of_their_mean_size": 14.3}, "r²SCAN against HSE06": {"on_each_member's_sign": {"agree": 4, "disagree": 0}, "on_each_pair's_order": {"agree": 3, "disagree": 0, "too_close_to_tell": 3}, "mean_difference": -0.1, "mean_absolute_difference_as_percent_of_the_mean_size": 2.0, "mean_absolute_difference_in_changes_between_members_as_percent_of_their_mean_size": 28.6}}}]}